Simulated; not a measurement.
{"formula": "Fr2K5O2Br3", "space_group": "I4/mmm", "property": "band gap", "method": {"name": "HSE06, without phonons or spin–orbit coupling, but for the values that name the coupling", "program": "dft", "known_error": "In our tests on 150 semiconductors to which it gave 1 to 4 eV, HSE06 missed the measured gap by 0.3 eV on average, and was up to about 1 eV too narrow in ionic ones."}, "notes": ["The change that spin–orbit coupling makes to the gap is from HSE06 made self-consistent with it.", "The remaining notes are on the crystal's structure and ground state.", "Nearly all the compounds of Fr from which the hull is built are copies of like elements' compounds, so a missing competing phase is likelier than usual."], "values": {"band_gap_eV": 2.16, "gap_type": "direct", "valence_top_at": "Γ", "conduction_bottom_at": "Γ", "least_direct_gap_eV": 2.16, "band_gap_with_spin_orbit_eV": 2.14, "least_direct_gap_with_spin_orbit_eV": 2.14}, "structure": {"cell": {"a": 5.224, "c": 28.087}, "sites": [["Fr", "4e", 0, 0, 0.1912], ["K", "2a", 0, 0, 0], ["K", "8g", 0, 0.5, 0.0896], ["O", "4e", 0, 0, 0.0923], ["Br", "2b", 0, 0, 0.5], ["Br", "4e", 0, 0, 0.3323]], "relaxed_in": "r²SCAN+rVV10", "starting_structure": "a guess, made by putting other elements into another crystal's structure, with its cell estimated from like compounds, by learned potentials and a fit to DFT's volumes"}, "ground_state": {"method": "r²SCAN+rVV10", "program": "dft", "energy_above_hull_meV_per_atom": 0, "band_gap_eV": 1.31, "band_gap_with_spin_orbit_eV": 1.3, "magnetic_order": "none"}, "run_times": {"this_property": ["HSE06 single point with band energies (12 atoms, 49 k-points, bands at 4 k-points): 23 s on 32 vCPUs (Intel Xeon).", "HSE06 single point (12 atoms, 25 k-points): 17 s on 16 vCPUs (Intel Xeon).", "HSE06+SOC single point (12 atoms, 25 k-points): 5.2 min on 32 vCPUs (Intel Xeon).", "Together these used 3.1 vCPU-hours."]}}